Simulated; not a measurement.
{"property": "local vibrational modes of a defect", "host": "wurtzite BeO", "formula": "BeO", "defect": "B on a site of Be paired with B on a site of Be", "symbol": "B_Be–B_Be", "charge": "0", "space_group_of_the_host": "P6_3mc", "series": ["Local modes of B on a site of Be paired with another defect, in wurtzite BeO", "Local modes of B_Be–B_Be in wurtzite BeO, by charge", "Local modes of B_Be–B_Be(0) across hosts"], "method": "Every value is calculated by DFT, and not measured, in the plane-wave PAW program VASP 6.6.1, and is in the meta-GGA r²SCAN unless it's under another method's name. The cell has 104 sites, on the lattice of r²SCAN in our DFT code, with one mean-value k-point, a cutoff of 500 eV and the PAW files B_GW, Be and O_GW_new. Each run began with a rough one in PBEsol. The form and spin that it starts from were the lowest at this charge in HSE06, in a search of many sites, shapes and spins in our DFT code, on an earlier build, in which this charge is stable for some Fermi levels. That leaves out states whose carrier spreads into the host's bands. Such a search misses a lower form in about 4% of cases. r²SCAN relaxed that start, and moved each light atom (B#2 and B#1) by ±0.02 Å along three axes. The other force constants began as the perfect supercell's in r²SCAN, with guessed springs for new bonds. Those that a local mode needs were then calculated, by further moves along it, until at least 95% of it lay along calculated moves. That analysis is by our own code. To compare methods, the screened hybrid HSE06 and the GGAs PBEsol and RPBE were each set to relax the defect in that cell, and to move it there along the highest of those modes, up to three (only the highest of a degenerate set), allowing for a small change in their shape. All keep that one lattice. Each method's own would change its values. There is no dispersion term, spin–orbit coupling, temperature or zero-point expansion of the lattice.", "lab_check": "For modes of heavier atoms, r²SCAN passed a check against 45 measured lines in semiconductors, with none in an oxide. It found no mode for one. Its harmonic values of the rest were 2.0% off on average and 9% at worst, and its changes between defects in one host were 8% off, with the right sign in 269 of the 270 that were over 3%. HSE06 was about 2% off, and PBEsol and RPBE 3 to 4% too low. Over both H and heavier atoms, 45 isotope shifts were 4.6% off. Most of the measured lines were read in abstracts, reviews and tables, and no mode in a gap of the host's bands was among them.", "known_error": "In 95 defects in oxides, nitrides and other crystals with wide gaps, a cell of about twice this size changed local modes by 0.5% on average and 2.6% at most, but for one that relaxed otherwise. A 2×2×2 k-mesh changed those of about 120 defects by 0.2% on average and 3% at most. Harder PAW files at 950 eV changed 115 defects' modes by 0.5% on average and 7% at most. Moving every atom changed three defects' by at most 0.2%. A mode near a band's edge can count as local in one cell and not in another, and one can be missed if it's weakly localised, above all in a gap, or if it lies mostly on a displaced neighbour. Under 1,000 cm⁻¹ HSE06's values, which come from its forces, are now and then rough. ", "definitions": "A local mode here lies outside the perfect crystal's phonon bands (over 1% above their top, or in a gap and 2.5% clear of them), and has at least 30% of its kinetic energy on the light atoms and their neighbours. The defect's other atoms may have modes of their own, which are given apart, and only where they were calculated and lie over 2% above the bands. The point group is that of the atoms within about 3 Å of the defect, to 0.05 Å. Modes that it makes degenerate are given as one, at their mean, since the cell's shape and its k-points can split them, and can lower the point group too. Wavenumbers are harmonic unless they're called anharmonic, and are for each element's commonest isotope. Whether a mode shows in infrared absorption or Raman scattering isn't calculated. A light atom's force constants and own wavenumbers are with every other atom held, along its three principal axes, and aren't lines of a spectrum. Its quartiles are those of the wavenumbers among which its kinetic energy along that axis is shared once all atoms move. Inside the host's bands these are rough, since they rest mostly on the perfect crystal's force constants, and are no sharp lines. A small v is a vacancy.", "structure_in_r²SCAN": {"shape": "One B lies 0.38 Å from a 4-fold site of Be, with 3 O at 1.50 to 1.69 Å and 1 B at 1.73 Å. One B lies 0.88 Å from a 4-fold site of Be, with 3 O at 1.40 to 1.63 Å and 1 B at 1.73 Å. Those two atoms are 1.72 Å apart.", "point_group": "C1", "atoms_Å": {"B#1": "0.000 0.000 0.000", "B#2": "0.703 1.569 -0.144", "O#3": "-0.290 2.154 -0.943", "O#4": "1.024 -0.863 -0.677", "O#5": "-0.287 -0.118 1.480", "O#6": "2.200 1.532 -0.740", "O#7": "0.965 2.238 1.324", "O#8": "-1.439 -0.581 -0.660"}, "largest_force_left_eV/Å": 0.008}, "electrons_in_r²SCAN": {"net_spin_μB": 0, "least_gap_within_one_spin_at_the_k_point_eV": 5.91, "energies_of_other_net_spins_above_it_unrelaxed_eV": {"2 μB": 5.16}}, "top_of_the_host's_phonon_bands_in_r²SCAN": "1090 cm⁻¹, from the force constants of a perfect cell of 224 sites. Those lack the long-range field of the longest longitudinal optical waves, which may lie higher, or in a gap. Without that field a gap among the optical bands can also close, and a mode in it then isn't listed.", "local_modes": [{"r²SCAN_wavenumber_cm⁻¹": 1211, "degeneracy": 1, "lies": "11% above the host's phonon bands", "motion": "It mainly stretches O#3–B#2.", "shares_of_its_kinetic_energy": {"B#2": 0.55, "O#3": 0.3, "B#1": 0.05}, "moves_for_a_longest_of_1": {"B#1": "0.08 0.29 -0.04", "B#2": "0.37 -0.79 0.49", "O#3": "-0.37 0.35 -0.34", "O#4": "0.02 -0.07 0.00", "O#5": "-0.02 -0.04 0.04", "O#6": "0.04 0.05 -0.07", "O#7": "-0.02 0.09 0.04"}, "changes_of_bonds_with_those_moves": {"B#2–O#3": 1.47, "B#2–O#6": -0.12, "B#2–O#7": -0.11, "B#1–B#2": -0.9, "B#1–O#4": 0.14, "B#1–O#5": 0.12, "B#1–O#8": 0.18}, "direction_of_B#2's_move": "60° from the c axis", "isotopes_in_r²SCAN": [{"change": "¹⁰B in place of ¹¹B at B#2 and B#1", "wavenumber_cm⁻¹": 1248, "shift_cm⁻¹": 37.0}, {"change": "¹⁸O in place of ¹⁶O at O#3", "wavenumber_cm⁻¹": 1192, "shift_cm⁻¹": -19.2}], "by_method_cm⁻¹": {"r²SCAN": 1211, "HSE06": 1215, "PBEsol": 1176, "RPBE": 1185}, "methods'_range_as_%_of_their_mean": 3.3}, {"r²SCAN_wavenumber_cm⁻¹": 1102, "degeneracy": 1, "lies": "1% above the host's phonon bands, but so near them that the longest longitudinal optical waves, which the cell lacks, may reach it", "motion": "It's shared by B#1 and B#2.", "shares_of_its_kinetic_energy": {"B#1": 0.43, "B#2": 0.15, "O#4": 0.07, "O#5": 0.04, "O#3": 0.04}, "moves_for_a_longest_of_1": {"B#1": "-0.07 -0.97 0.25", "B#2": "0.49 0.27 0.16", "O#3": "-0.16 0.12 -0.13", "O#4": "-0.09 0.32 0.01", "O#5": "0.05 0.19 -0.18", "O#6": "-0.08 -0.03 -0.01", "O#7": "-0.06 -0.04 -0.03", "O#8": "0.01 0.12 -0.04"}, "changes_of_bonds_with_those_moves": {"B#2–O#3": 0.56, "B#2–O#6": -0.46, "B#2–O#7": -0.38, "B#1–B#2": 1.36, "B#1–O#4": -0.65, "B#1–O#5": -0.53, "B#1–O#8": -0.33}, "direction_of_B#1's_move": "76° from the c axis", "isotopes_in_r²SCAN": [{"change": "¹⁰B in place of ¹¹B at B#2 and B#1", "wavenumber_cm⁻¹": 1135, "shift_cm⁻¹": 33.1}], "by_method_cm⁻¹": {"r²SCAN": 1102, "HSE06": 1106, "PBEsol": 1070, "RPBE": 1082}, "methods'_range_as_%_of_their_mean": 3.3}], "light_atoms_in_r²SCAN": [{"atom": "B#2", "neighbours_Å": {"O#3": 1.402, "O#6": 1.612, "O#7": 1.635, "B#1": 1.725}, "principal_axes": [{"axis": "-0.33 0.82 -0.47", "force_constant_eV/Å²": 40.5, "own_wavenumber_cm⁻¹": 1000, "quartiles_cm⁻¹": [630, 1210, 1210]}, {"axis": "0.87 0.46 0.18", "force_constant_eV/Å²": 23.6, "own_wavenumber_cm⁻¹": 763, "quartiles_cm⁻¹": [470, 720, 990]}, {"axis": "-0.37 0.35 0.86", "force_constant_eV/Å²": 18.5, "own_wavenumber_cm⁻¹": 676, "quartiles_cm⁻¹": [470, 630, 850]}]}, {"atom": "B#1", "neighbours_Å": {"O#4": 1.5, "O#5": 1.512, "O#8": 1.687, "B#2": 1.725}, "principal_axes": [{"axis": "0.00 -0.96 0.29", "force_constant_eV/Å²": 35.0, "own_wavenumber_cm⁻¹": 929, "quartiles_cm⁻¹": [640, 1010, 1100]}, {"axis": "-0.52 0.25 0.82", "force_constant_eV/Å²": 24.9, "own_wavenumber_cm⁻¹": 785, "quartiles_cm⁻¹": [530, 800, 960]}, {"axis": "0.86 0.15 0.49", "force_constant_eV/Å²": 16.0, "own_wavenumber_cm⁻¹": 628, "quartiles_cm⁻¹": [360, 580, 720]}]}], "bonds_by_method_Å": {"B#2–O#3": {"r²SCAN": 1.402, "HSE06": 1.405, "PBEsol": 1.413, "RPBE": 1.413}, "mean from B#1 to O#4 and O#5": {"r²SCAN": 1.506, "HSE06": 1.505, "PBEsol": 1.512, "RPBE": 1.514}}, "host_crystal": {"primitive_cell_Å": ["2.6907 0.0000 0.0000", "-1.3454 2.3303 0.0000", "0.0000 0.0000 4.3706"], "supercell_matrices": {"104 sites": [[-1, -4, 0], [-3, 1, 0], [-1, -2, -2]]}}, "run_times": ["r²SCAN relaxation, force constants and local modes, in VASP, in the small cell (104 atoms): 1,137 s on 16 vCPUs (AMD EPYC).", "HSE06 relaxation and displacements, in VASP, in the small cell (104 atoms): 2,803 s on 16 vCPUs (AMD EPYC).", "PBEsol relaxation and displacements, in VASP, in the small cell (104 atoms): 330 s on 16 vCPUs (AMD EPYC).", "RPBE relaxation and displacements, in VASP, in the small cell (104 atoms): 303 s on 16 vCPUs (Intel Xeon).", "r²SCAN single point at another spin, in VASP, in the small cell (104 atoms): 95 s on 16 vCPUs (Intel Xeon)."]}